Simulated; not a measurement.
{"formula": "Ti3Ir4Al8", "space_group": "Fm-3m", "property": "orbital make-up of the electronic states", "method": {"name": "r²SCAN, with Löwdin's projections of the states", "program": "our DFT code", "known_error": "In our tests on 61 crystals, our DFT code and VASP agreed within 0.05 eV on a centre and 1 point on a share nine times in ten, but another choice of orbitals often changes a share by 10 to 60% of itself, and typically moves a centre by 0.1 eV, or by 0.3 for an early metal's d and 0.7 for a metal's p."}, "notes": ["Our DFT code projects the states on free atoms' orbitals, made orthogonal by Löwdin's method, and our own script averages over energy, so counts and shares are approximate.", "A shell's centre is the mean energy of the middle 80% of its filled states, over all its element's atoms, and its marks are the means around their 10% and 90% points. Its count includes its share of the bonds, so a formally empty shell has one too.", "Energies are from the Fermi level, and states are counted down to −12 eV, or −17 for Ti 3d and Al 3p. A shell may have gaps between its marks, so its centre is a mean and needn't be a level. Weight in a distant band can pull a mark far out, and the centre too.", "Densities of states are of both spins, and are converged to about 5%, except beside narrow peaks and in dips. Those at the Fermi level are averaged over about 0.1 eV, so beside a steep edge they take in its tail.", "The rest of the states lies in shells that aren't named, such as most elements' outer s, or in no orbital, as between the atoms. Most metals' empty p shells aren't projected on, so their neighbours' counts and shares take in part of that weight.", "These states are calculated without spin–orbit coupling, which would split Ir 5d."], "caution": "The crystal's structure or ground state is in some doubt; see the notes after the results.", "values": {"filled_shells": {"Ti 3d": {"electrons_per_atom": 2.9, "centre_eV": -2.08, "lower_mark_eV": -5.2, "upper_mark_eV": -0.4}, "Ir 5d": {"electrons_per_atom": 8.1, "centre_eV": -3.69, "lower_mark_eV": -5.6, "upper_mark_eV": -1.8}, "Al 3p": {"electrons_per_atom": 2.2, "centre_eV": -4.19, "lower_mark_eV": -8.2, "upper_mark_eV": -1.0}}, "states_at_the_fermi_level_per_eV_per_atom": 0.33, "mean_states_per_eV_per_atom_in_ranges_from_the_fermi_level": {"−1.5 to 0 eV": 0.47, "−0.3 to 0 eV": 0.29, "0 to 0.3 eV": 0.35, "0 to 1.5 eV": 0.66}, "shares_at_the_fermi_level_percent": {"Ti 3d": 48, "Al 3p": 25, "Ir 5d": 18, "the rest": 9}, "states_at_the_fermi_level_per_eV_per_atom_of_its_element": {"Ti 3d": 0.79, "Ir 5d": 0.22, "Al 3p": 0.15}}, "structure": {"cell": {"a": 12.123}, "sites": [["Ti", "24e", 0.2092, 0, 0], ["Ir", "4a", 0, 0, 0], ["Ir", "4b", 0.5, 0.5, 0.5], ["Ir", "24d", 0, 0.25, 0.25], ["Al", "32f", 0.157, 0.157, 0.157], ["Al", "32f", 0.3787, 0.3787, 0.3787]], "relaxed_in": "r²SCAN", "starting_structure": "a guess, made by putting other elements into another crystal's structure, and relaxing or resizing it with learned potentials"}, "ground_state": {"method": "r²SCAN", "program": "our DFT code", "energy_above_hull_meV_per_atom": 0, "magnetic_order": "antiferromagnetic"}, "notes_on_the_results": {"notes": ["Within 1.5 eV of the Fermi level the density of states, per eV and atom and averaged over about 0.1 eV, is highest (1.14) at +0.90 eV. Within 1.5 eV of the Fermi level it is lowest (0.28) at −0.15 eV.", "The remaining notes are on the crystal's structure and ground state.", "Only some starts reach its moments, and DFT often gives such a metal moments that the real one lacks, so this one's may not be real."]}, "run_times": {"this_property": ["Our DFT code, r²SCAN single point with density of states, 2 runs (60 atoms, 384-point k-mesh for the density of states, spin-polarised): 4.2 min (48 k-points) and 7.2 min (245 k-points) on 16 vCPUs (AMD EPYC)."]}}